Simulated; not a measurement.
{"material": "amorphous Si₆₇Sr₁₆Ta₁₀Ti₇ oxynitride with 23% N", "family": "silicate, aluminate and oxynitride glasses", "design": {"Al": 0, "Mg": 0, "Sr": 16, "La": 0, "Y": 0, "Sc": 0, "Ta": 10, "Ti": 7, "nitrogen": 23}, "nominal_atomic_percent": {"Si": 24.86, "Sr": 5.94, "Ta": 3.71, "Ti": 2.6, "O": 48.43, "N": 14.47}, "method": "One small cell of this glass, which a learned potential quenched from the melt. r²SCAN in the DFT code relaxed the atoms without spin, in a cell whose volume the potential had set, and HSE06 was run on the result. A gap lies between a cell's highest filled and lowest empty levels at Γ, so tail and defect states count. The formation energy is from the elements' crystals and O₂ and N₂ molecules, with no correction. The quench is many orders of magnitude faster than any real melt's, and the glass has no hydrogen or pores, so a deposited film may be denser or lighter. This composition may crystallise, unmix or lose nitrogen when it is really melted.", "check_against_measurements": "None of these values has been checked against measurements.", "atoms_in_the_cell": {"N": 11, "O": 38, "Si": 19, "Sr": 5, "Ta": 3, "Ti": 2}, "shows_crystalline_order": false, "formation_energy_ev_per_atom": -2.535, "r2scan_gap_ev": 2.775, "hse06_gap_ev": 3.791, "relaxation": {"converged": true, "steps": 10, "energy_change_ev": -0.208, "largest_force_left_ev_per_angstrom": 0.038}, "structure_from_the_learned_potential": {"cubic_cell_side_angstrom": 10.341, "positions_angstrom": {"N": [[2.354, 5.044, 6.035], [9.584, 0.381, 1.349], [7.443, 10.127, 8.099], [2.832, 5.089, 9.011], [7.08, 7.171, 7.989], [7.401, 1.974, 10.131], [0.577, 3.907, 7.349], [0.986, 5.689, 0.796], [1.395, 8.275, 9.812], [3.965, 5.309, 1.311], [9.703, 3.322, 1.932]], "O": [[0.723, 6.422, 7.856], [1.898, 3.445, 0.789], [0.966, 2.599, 4.961], [9.752, 4.788, 5.059], [2.206, 8.373, 7.157], [8.974, 2.07, 7.917], [2.533, 0.439, 6.556], [10.021, 3.618, 9.706], [4.82, 1.53, 0.501], [3.993, 8.139, 0.204], [4.462, 5.055, 4.184], [8.108, 0.505, 5.477], [5.795, 1.016, 5.16], [3.221, 8.839, 4.746], [9.909, 8.757, 7.829], [0.241, 9.946, 3.719], [4.854, 3.95, 6.599], [8.232, 8.829, 2.788], [4.904, 6.422, 6.405], [2.842, 10.126, 1.269], [1.104, 1.481, 8.5], [6.224, 3.661, 1.486], [7.099, 8.595, 0.181], [7.458, 1.554, 3.053], [6.722, 8.26, 5.556], [5.283, 9.821, 2.202], [7.669, 3.115, 5.142], [3.716, 1.631, 2.916], [6.31, 2.054, 7.656], [3.084, 10.232, 9.063], [7.479, 5.631, 5.945], [9.312, 7.151, 9.951], [4.736, 9.429, 6.92], [5.433, 3.709, 9.315], [0.225, 8.089, 1.862], [5.823, 7.019, 2.35], [3.632, 2.261, 8.104], [7.358, 5.083, 3.407]], "Si": [[0.376, 7.264, 0.465], [3.258, 9.285, 6.245], [0.994, 8.013, 8.159], [5.021, 3.005, 7.869], [4.06, 5.114, 5.773], [4.22, 0.68, 1.793], [2.83, 9.165, 10.224], [6.505, 6.898, 6.401], [2.593, 4.939, 0.353], [5.901, 2.708, 0.223], [1.8, 5.14, 7.718], [8.103, 4.642, 4.755], [7.233, 1.611, 4.669], [0.825, 4.027, 5.624], [9.751, 9.422, 2.46], [7.562, 1.418, 8.506], [0.055, 2.709, 8.397], [2.626, 1.039, 8.068], [0.349, 4.074, 0.83]], "Sr": [[1.393, 1.654, 2.79], [4.96, 6.405, 9.323], [0.05, 0.286, 5.951], [8.859, 5.321, 8.098], [3.327, 7.864, 2.689]], "Ta": [[8.103, 8.466, 8.88], [5.434, 5.126, 2.532], [8.517, 1.89, 1.519]], "Ti": [[6.41, 9.963, 6.275], [6.654, 8.622, 1.93]]}}, "structure_relaxed_by_dft": {"cubic_cell_side_angstrom": 10.341, "positions_angstrom": {"N": [[2.348, 5.034, 6.052], [9.568, 0.406, 1.349], [7.459, 10.123, 8.088], [2.851, 5.121, 9.012], [7.093, 7.176, 7.975], [7.413, 2.004, 10.11], [0.576, 3.915, 7.372], [0.97, 5.697, 0.782], [1.383, 8.294, 9.843], [3.921, 5.29, 1.337], [9.725, 3.307, 1.987]], "O": [[0.714, 6.414, 7.894], [1.901, 3.457, 0.788], [0.977, 2.579, 4.985], [9.75, 4.759, 5.066], [2.256, 8.321, 7.224], [9.043, 2.017, 7.929], [2.504, 0.395, 6.583], [10.026, 3.595, 9.735], [4.823, 1.607, 0.477], [3.935, 8.123, 0.284], [4.418, 5.097, 4.17], [8.091, 0.453, 5.452], [5.79, 0.971, 5.138], [3.14, 8.799, 4.773], [9.914, 8.739, 7.834], [0.203, 9.947, 3.711], [4.877, 3.933, 6.534], [8.181, 8.86, 2.716], [4.919, 6.416, 6.405], [2.849, 10.194, 1.28], [1.173, 1.51, 8.545], [6.249, 3.75, 1.403], [7.038, 8.564, 0.138], [7.439, 1.583, 3.053], [6.738, 8.24, 5.515], [5.326, 9.896, 2.154], [7.699, 3.064, 5.197], [3.783, 1.706, 2.908], [6.377, 2.058, 7.595], [3.135, 10.214, 9.071], [7.49, 5.601, 5.98], [9.29, 7.171, 9.963], [4.741, 9.421, 6.88], [5.467, 3.735, 9.232], [0.214, 8.103, 1.876], [5.814, 6.999, 2.314], [3.697, 2.219, 8.055], [7.28, 5.005, 3.472]], "Si": [[0.349, 7.279, 0.477], [3.242, 9.257, 6.261], [1.0, 8.009, 8.187], [5.068, 2.993, 7.805], [4.057, 5.118, 5.759], [4.246, 0.747, 1.776], [2.82, 9.19, 10.275], [6.522, 6.888, 6.37], [2.572, 4.943, 0.337], [5.916, 2.758, 0.172], [1.802, 5.147, 7.73], [8.101, 4.594, 4.778], [7.235, 1.583, 4.668], [0.813, 3.996, 5.645], [9.716, 9.438, 2.449], [7.596, 1.42, 8.506], [0.096, 2.704, 8.431], [2.661, 1.019, 8.076], [0.347, 4.06, 0.879]], "Sr": [[1.434, 1.658, 2.795], [4.942, 6.496, 9.344], [0.027, 0.263, 5.941], [8.856, 5.312, 8.15], [3.165, 7.815, 2.724]], "Ta": [[8.099, 8.476, 8.871], [5.416, 5.144, 2.514], [8.513, 1.913, 1.523]], "Ti": [[6.424, 9.951, 6.266], [6.605, 8.625, 1.884]]}}, "run_times": ["a learned potential's quench at 7 K/ps in LAMMPS, 4 melts to a run, 4 runs (399 to 401 atoms): 3,004 to 3,217 s each on 4 vCPUs (Intel Xeon).", "a learned potential's quench of 6 small cells in LAMMPS (78 atoms): 333 s on 4 vCPUs (AMD EPYC).", "r²SCAN relaxation, 6 runs (76 to 80 atoms): 40 to 167 s each on 16 vCPUs (Intel Xeon).", "r²SCAN single point, 6 runs (76 to 80 atoms): 9 to 14 s each on 16 vCPUs (Intel Xeon).", "HSE06 single point, 6 runs (76 to 80 atoms): 20 to 31 s each on 16 vCPUs (Intel Xeon)."]}